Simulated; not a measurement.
{"series": "Adsorption of compounds of C on Si(111), with one H on each top Si atom", "what_changes": "the ligands", "about": "These values are gathered from the members' own records, and the series may have further members that aren't given here. A pair of members is compared in the methods that have both. The methods disagree on it if two put it in opposite orders, each by more than any stated margin, and it's otherwise too close to tell if one is within that margin. Signs are counted likewise. A percentage is null where the mean size is within the margin. Agreement between methods doesn't show that they're right.", "quantities": [{"quantity": "adsorption energy, in eV", "methods_and_checks": ["Plane-wave PAW DFT, with one adsorbate in a periodic slab's cell. A learned potential proposed the poses, r²SCAN+rVV10 relaxed the best, and the other functionals took its lowest structure, which they relaxed again on metals and left as it was elsewhere, so another form may be lower in them. Each value is for the lowest structure found in which the adsorbate stays whole, counted from the clean slab and the free adsorbate, and is negative for binding. A member that reacted in every start, or in effect in its lowest structure, is missing. Reactions weren't searched for and no barrier was calculated, so a member with no remark on a lower product may be only metastable too. Members can also differ in their cell, as each one's coverage shows, and unlike surfaces in their slab's thickness and in how fully they're ended."], "members": [{"member": "CH4", "note": "0.9 per nm²; no bond to the surface; its class is unchecked against measurements", "r²SCAN+rVV10": -0.08, "rev-vdW-DF2": -0.09, "RPBE-D3": -0.1, "HSE06-D3": -0.12, "ωB97M-V": -0.11}, {"member": "CH3F", "note": "0.9 per nm²; no bond to the surface; its class is unchecked against measurements", "r²SCAN+rVV10": -0.15, "rev-vdW-DF2": -0.13, "RPBE-D3": -0.12, "HSE06-D3": -0.14, "ωB97M-V": -0.17}, {"member": "CH2F2", "note": "0.9 per nm²; no bond to the surface; its class is unchecked against measurements", "r²SCAN+rVV10": -0.14, "rev-vdW-DF2": -0.13, "RPBE-D3": -0.12, "HSE06-D3": -0.14, "ωB97M-V": -0.16}, {"member": "CHF3", "note": "0.9 per nm²; no bond to the surface; its class is unchecked against measurements", "r²SCAN+rVV10": -0.14, "rev-vdW-DF2": -0.12, "RPBE-D3": -0.12, "HSE06-D3": -0.14, "ωB97M-V": -0.15}, {"member": "CF4", "note": "0.9 per nm²; no bond to the surface; its class is unchecked against measurements", "r²SCAN+rVV10": -0.13, "rev-vdW-DF2": -0.11, "RPBE-D3": -0.09, "HSE06-D3": -0.11, "ωB97M-V": -0.14}], "agreement": {"margin": 0.05, "all methods": {"on_each_member's_sign": {"agree": 5, "disagree": 0}, "on_each_pair's_order": {"agree": 0, "disagree": 0, "too_close_to_tell": 10}}, "rev-vdW-DF2 against r²SCAN+rVV10": {"on_each_member's_sign": {"agree": 5, "disagree": 0}, "on_each_pair's_order": {"agree": 0, "disagree": 0, "too_close_to_tell": 10}, "mean_difference": 0.012, "mean_absolute_difference_as_percent_of_the_mean_size": 12.5, "mean_absolute_difference_in_changes_between_members_as_percent_of_their_mean_size": null}, "RPBE-D3 against r²SCAN+rVV10": {"on_each_member's_sign": {"agree": 5, "disagree": 0}, "on_each_pair's_order": {"agree": 0, "disagree": 0, "too_close_to_tell": 10}, "mean_difference": 0.018, "mean_absolute_difference_as_percent_of_the_mean_size": 20.3, "mean_absolute_difference_in_changes_between_members_as_percent_of_their_mean_size": null}, "HSE06-D3 against r²SCAN+rVV10": {"on_each_member's_sign": {"agree": 5, "disagree": 0}, "on_each_pair's_order": {"agree": 0, "disagree": 0, "too_close_to_tell": 10}, "mean_difference": -0.002, "mean_absolute_difference_as_percent_of_the_mean_size": 10.9, "mean_absolute_difference_in_changes_between_members_as_percent_of_their_mean_size": null}, "ωB97M-V against r²SCAN+rVV10": {"on_each_member's_sign": {"agree": 5, "disagree": 0}, "on_each_pair's_order": {"agree": 1, "disagree": 0, "too_close_to_tell": 9}, "mean_difference": -0.018, "mean_absolute_difference_as_percent_of_the_mean_size": 14.1, "mean_absolute_difference_in_changes_between_members_as_percent_of_their_mean_size": null}}}]}